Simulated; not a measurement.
{"property": "nucleation of a metal on a surface: a small cluster, flat against heaped", "metal": "Mn", "atoms": 6, "substrate": "TiN(111), with a full layer of O in the places of the next N", "series": ["Mn clusters on TiN(111), with a full layer of O in the places of the next N, by the number of atoms", "Clusters of 6 atoms on TiN(111), with a full layer of O in the places of the next N, by the metal", "Clusters of 6 Mn atoms, by the substrate"], "slab": "The slab was cut from the bulk crystal, with 7 atomic layers, of which 4 are Ti. The lowest 3 are held at the bulk's places. A held layer of O covers its back. Its cell has 108 atoms. The full, ordered layer is an idealised ending.", "method": "Plane-wave PAW DFT, with a dipole correction, a 3×3 k-mesh and 0.15 eV of Gaussian smearing, from which the energies are extrapolated to none. r²SCAN+rVV10 (cutoff 570 eV) chose the structures. RPBE (510 eV) and PBEsol (510 eV) relaxed those again wherever they give a value, with no wider search. All are on r²SCAN+rVV10's lattice. In the DFT code each final energy had a search for lower electronic states with collinear spins, which doesn't try every magnetic order. There is no spin–orbit, zero-point or thermal term, and no vibrations were calculated. The free atom is in each method's lowest state, which needn't be the real atom's.", "search": "The learned potentials PET-MAD-S v1.6.0 and PET-OMat-S v1.0.0 (with D3) and a third one relaxed 530 random, grown and altered starts, and any that split or came within 4.3 Å of its periodic image was dropped. r²SCAN+rVV10 at 450 eV on a 2×2 k-mesh shifted off Γ began to relax 21 of their low structures, and went on with 6, of which 3 had the full settings. A potential also chose some of the relaxations' steps, but every structure here ends on DFT's own forces (at most 0.06 eV/Å, or 0.08 in the other relaxed methods).", "definitions": "A cluster is heaped if an atom sits on top of others, or stands over 1.2 Å above one and clearly further from the slab, so an upright one counts. Any other is called flat, and can be tilted, puckered or even three-dimensional. Either may be a saddle. One under which a bond of the slab has parted counts apart, as reacted. Reactions, alloying and defects weren't searched for. But for their difference, the energies are of the lower of flat and heaped, and a positive binding is a gain.", "known_errors": "This method missed our own marks against measurements. In r²SCAN+rVV10, dimers' binding on metals had a median error of 47% (0.09 eV; always guessing the measured median gives 34%), too strong in 6 of 14, with the right sign in 10 of 11 changes over 0.1 eV. Lone atoms' binding, nearly all on metals, had a median error of 26% (0.53 eV; always guessing the measured median gives 15%), too strong in 21 of 26, with the right sign in 48 of 62 changes over 0.1 eV. Whether the flat cluster of six is the lower gave the observed wetting in 50 of 59 pairs, and wrongly said 'wets' in 9 and 'does not wet' in 0, while guessing that metals alone are wetted gets 50. No nitride, silica or passivated face was among these. A search of twice the effort from another seed, on 25 random pairs of this sort, ended over 0.1 eV lower for 8 of 129 structures and as much higher for 1 (by at most 1.2 eV, or 11% of that one's binding against free atoms). It found 6 forms that the first hadn't, and missed 3. With a denser mesh (and a metal one layer thicker) or a wider sheet, the binding per atom of 12 clusters of four against free atoms moved by at most 0.09 eV (2%). Heaped less flat moved by at most 0.11 eV (10% of its mean size), but for one case whose new search missed the lowest heap, by 2.0 eV.", "doubts": ["Some of these results are doubtful; see the notes after them."], "energies_eV": {"heaped less flat, for the whole cluster (positive if flat is lower)": {"r²SCAN+rVV10": 0.09, "RPBE": -0.46, "PBEsol": -0.28}, "binding per atom, against lone adatoms": {"r²SCAN+rVV10": -0.06, "RPBE": -0.1, "PBEsol": -0.19}, "binding of the last atom, against a lone adatom": {"r²SCAN+rVV10": -0.02, "RPBE": -0.06, "PBEsol": -0.07}, "binding per atom, against free atoms": {"r²SCAN+rVV10": 2.67, "RPBE": 1.97, "PBEsol": 2.84}, "binding against two clusters, of 4 and 2 atoms": {"r²SCAN+rVV10": -0.16, "RPBE": 0.27, "PBEsol": 0.16}, "binding against two clusters, of 3 and 3 atoms": {"r²SCAN+rVV10": -0.35, "RPBE": 0.02, "PBEsol": -0.04}}, "agreement_on_the_sign": {"heaped less flat, for the whole cluster (positive if flat is lower)": "the methods disagree", "binding per atom, against lone adatoms": "all 3 methods agree"}, "structures_in_r²SCAN+rVV10": {"surface_cell_ang": [[10.35, 0.0], [-5.17, 8.96]], "flat": {"shape": "planar", "raised_atoms": 0, "distances_between_neighbours_ang": [2.9, 2.9, 2.92, 2.96, 2.98, 2.99, 3.0, 3.01, 3.02], "each_atom's_nearest_in_the_slab_ang": ["O 2.17, O 2.30, O 2.35", "O 2.09, O 2.13, O 2.24", "O 2.09, O 2.13, O 2.15", "O 2.10, O 2.13, O 2.16", "O 2.08, O 2.17, O 2.18", "O 2.09, O 2.10, O 2.20"], "heights_over_the_clean_slab's_highest_atom_but_H_ang": [1.7, 1.52, 1.49, 1.5, 1.52, 1.48], "largest_move_of_a_slab_atom_but_H_ang": 0.24, "bader_charge_e": 5.03, "atoms'_Hirshfeld_moments_muB": [4.5, 4.7, -4.9, -4.8, 4.7, -4.9], "moment_of_the_cell_muB": -0.6, "work_function_eV": 3.9, "binding_within_the_cluster_lifted_off_and_frozen_eV": 5.46, "binding_of_that_frozen_cluster_to_the_slab_eV": 10.53, "distance_to_its_periodic_image_ang": 5.1, "atoms_from_its_middle_ang": ["Mn 0.04 -0.51 0.17", "Mn 2.61 1.00 -0.01", "Mn 2.57 -1.92 -0.05", "Mn -0.01 2.45 -0.04", "Mn -2.61 0.94 -0.02", "Mn -2.60 -1.96 -0.05"], "nearest_slab_atoms_ang": ["O -4.21 1.00 -1.35", "O 3.38 2.40 -1.34", "O 3.38 -3.36 -1.32", "O -4.23 -1.97 -1.36", "O 0.78 3.89 -1.33", "O -1.79 -3.39 -1.36", "O -1.71 2.44 -1.31", "O 3.40 -0.46 -1.35", "O 0.83 -1.89 -1.31", "O 0.84 0.98 -1.38", "O -1.70 -0.47 -1.41", "Ti 4.37 -1.97 -2.49", "Ti -3.50 -3.54 -2.48", "Ti 1.68 -3.50 -2.49", "Ti 4.38 1.01 -2.50", "Ti -3.49 -0.49 -2.58", "Ti -0.84 -2.01 -2.57", "Ti -0.93 4.06 -2.47", "Ti 1.73 2.53 -2.56", "Ti -3.48 2.55 -2.49", "Ti 1.69 -0.48 -2.63", "Ti -0.87 1.00 -2.64"]}, "heaped": {"shape": "three-dimensional", "raised_atoms": 1, "distances_between_neighbours_ang": [2.6, 2.65, 2.65, 2.91, 2.91, 2.96, 2.96, 3.2], "each_atom's_nearest_in_the_slab_ang": ["O 3.61", "O 2.11, O 2.11, O 2.16", "O 1.97", "O 2.11, O 2.11, O 2.16", "O 2.05, O 2.20, O 2.23", "O 2.05, O 2.20, O 2.23"], "heights_over_the_clean_slab's_highest_atom_but_H_ang": [3.37, 1.49, 1.62, 1.49, 1.52, 1.52], "largest_move_of_a_slab_atom_but_H_ang": 0.23, "bader_charge_e": 4.27, "atoms'_Hirshfeld_moments_muB": [4.4, 4.8, -4.5, 4.8, -4.6, -4.6], "moment_of_the_cell_muB": 0.1, "work_function_eV": 3.36, "binding_within_the_cluster_lifted_off_and_frozen_eV": 6.12, "binding_of_that_frozen_cluster_to_the_slab_eV": 9.78, "distance_to_its_periodic_image_ang": 5.1, "atoms_from_its_middle_ang": ["Mn -0.25 -0.43 1.53", "Mn -2.01 2.39 -0.35", "Mn 0.71 1.24 -0.21", "Mn 3.07 -0.55 -0.35", "Mn 0.62 -2.12 -0.31", "Mn -2.15 -0.52 -0.31"], "nearest_slab_atoms_ang": ["O 1.37 2.37 -1.70", "O 1.35 -3.47 -1.67", "O -3.68 -0.56 -1.67", "O 3.93 -1.96 -1.65", "O -3.66 2.42 -1.65", "O -1.24 3.84 -1.67", "O 3.94 0.85 -1.67", "O 1.37 -0.55 -1.69", "O -1.16 0.92 -1.69", "O -1.15 -1.98 -1.62", "Ti -0.37 -3.58 -2.80", "Ti -2.91 -2.11 -2.80", "Ti 2.29 0.95 -2.89", "Ti -0.32 2.45 -2.89", "Ti 2.28 -2.08 -2.88", "Ti -2.94 0.94 -2.88", "Ti 4.92 -0.57 -2.79", "Ti -2.95 3.98 -2.79", "Ti -0.32 -0.55 -2.92"]}}, "lone_adatom": {"binding_against_the_free_atom_eV": {"r²SCAN+rVV10": 2.72, "RPBE": 2.08, "PBEsol": 3.02}, "in_r²SCAN+rVV10": {"each_atom's_nearest_in_the_slab_ang": ["O 2.01, O 2.01, O 2.01"], "heights_over_the_clean_slab's_highest_atom_but_H_ang": [1.26], "largest_move_of_a_slab_atom_but_H_ang": 0.15, "bader_charge_e": 1.36, "atoms'_Hirshfeld_moments_muB": [4.6], "moment_of_the_cell_muB": 4.7, "work_function_eV": 4.13}}, "free_atom's_unpaired_electrons": {"r²SCAN+rVV10": 5.0, "RPBE": 5.0, "PBEsol": 5.0}, "clean_slab_in_r²SCAN+rVV10": {"work_function_eV": 5.64}, "other_runs": "Those of the lone adatom, the clean slab and the other references are in this pair's record of two atoms, and each smaller cluster's in its own.", "notes_on_the_results": {"doubts": ["With 6 Mn a learned potential gave a lower structure that came too near its periodic image, such as an endless chain, so a larger cell may hold a lower and longer shape."]}, "run_times": ["relaxations with a learned potential, and not DFT, 5 runs (114 atoms): 1 to 25 s each on one shared H100.", "search for a cluster's structures on the learned potential PET-MAD-S v1.6.0 (114 atoms): 1,099 s on 8 vCPUs (AMD EPYC).", "search for a cluster's structures on the learned potential PET-OMat-S v1.0.0 (114 atoms): 350 s on 8 vCPUs (AMD EPYC).", "r²SCAN+rVV10 points of a first look at a cluster, in the DFT code, 8 runs (114 atoms): 206 to 516 s each on 16 vCPUs (AMD EPYC, AMD EPYC 9755, Intel Xeon, Intel Xeon 6975P-C).", "r²SCAN+rVV10 points of a first look at a cluster (first steps chosen on PET-MAD-S v1.6.0, corrected to them), in the DFT code, 8 runs (114 atoms): 275 to 644 s each on 16 vCPUs (AMD EPYC, AMD EPYC 9755, Intel Xeon, Intel Xeon 6975P-C).", "r²SCAN+rVV10 points of a first look at a cluster (first steps chosen on PET-OMat-S v1.0.0, corrected to them), in the DFT code, 5 runs (114 atoms): 164 to 528 s each on 16 vCPUs (AMD EPYC, Intel Xeon, Intel Xeon Platinum 8375C).", "r²SCAN+rVV10 points that relax a cluster (first steps chosen on PET-OMat-S v1.0.0, corrected to them), in the DFT code, 4 runs (114 atoms): 113 to 771 s each on 16 vCPUs (AMD EPYC, Intel Xeon).", "r²SCAN+rVV10 points that relax a cluster, in the DFT code (114 atoms): 523 s on 16 vCPUs (AMD EPYC).", "r²SCAN+rVV10 points that relax a cluster, with the search for lower states, in the DFT code, 2 runs (114 atoms): 605 to 1,173 s each on 32 vCPUs (AMD EPYC, Intel Xeon).", "r²SCAN+rVV10 points that relax a cluster, with the search for lower states (first steps chosen on PET-OMat-S v1.0.0, corrected to them), in the DFT code (114 atoms): 765 s on 32 vCPUs (Intel Xeon).", "RPBE points that relax a cluster, with the search for lower states, in the DFT code, 2 runs (114 atoms): 523 to 817 s each on 32 vCPUs (AMD EPYC).", "PBEsol points that relax a cluster, with the search for lower states, in the DFT code, 2 runs (114 atoms): 690 to 710 s each on 32 vCPUs (AMD EPYC, Intel Xeon).", "r²SCAN+rVV10 single points of a cluster lifted off its slab, with the search for lower states, in the DFT code, 2 runs (6 atoms): 280 to 761 s each on 8 vCPUs (AMD EPYC, Intel Xeon)."]}